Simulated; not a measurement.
{"material": "LiRh3", "structure_type": "space group Imm2", "space_group": "Imm2 (44)", "method": "Plane-wave PAW DFT, on a perfect, fully ordered crystal. r²SCAN, PBEsol and RPBE each relaxed it at 0 K within its space group, and searched its primitive cell for a lower electronic or magnetic state. Each keeps its own lattice. The main method is r²SCAN, whose lattice and moments any further method takes, with no such search. Spin–orbit coupling is left out unless it's named. The values are thermal means at 295 K over the interpolated bands' Fermi surface, of both spins. ρλ is the resistivity times the mean free path if every state has the same path, and at equal specularity and reflection a lower one usually means that walls and grain boundaries cost less. Its mean is that of the mean conductivity. The ballistic conductance is per area of the named plane. Sheets are counted in the double-zone scheme where the space group sticks bands together. A separate HSE06 run did search for a lower state, and the doubts give its result. These values have no lab check of their own.", "conventional_cell_by_method": {"r²SCAN": {"a_A": 2.6543, "b_A": 8.5778, "c_A": 4.6497}, "PBEsol": {"a_A": 2.6396, "b_A": 8.5382, "c_A": 4.6247}, "RPBE": {"a_A": 2.6949, "b_A": 8.7137, "c_A": 4.7216}}, "primitive_cell_in_r²SCAN": {"vectors_A": [[-1.3271, 4.2889, 2.3249], [1.3271, -4.2889, 2.3249], [1.3271, 4.2889, -2.3249]], "fractional_sites": [["Li", 0.9998, 0.9998, 0.0], ["Rh", 0.5105, 0.0105, 0.5], ["Rh", 0.561, 0.3165, 0.2445], ["Rh", 0.072, 0.3165, 0.7555]]}, "by_method": {"r²SCAN": {"rho_lambda_1e-16_ohm_m2": {"along a": 4.68, "along b": 9.9, "along c": 6.85, "mean": 6.51}, "ballistic_conductance_1e15_S_m2": {"(001)": 1.04, "(100)": 1.39, "(010)": 0.793, "(110)": 1.37, "(101)": 1.32, "(011)": 1.03, "(111)": 1.3, "mean over all planes": 1.15}, "area_of_both_spins_per_A2": 46.9, "mean_speed_1e5_m_s": 5.81, "states_per_eV_and_atom": 0.801}, "PBEsol": {"rho_lambda_1e-16_ohm_m2": {"along a": 4.72, "along b": 9.32, "along c": 7.05, "mean": 6.51}, "ballistic_conductance_1e15_S_m2": {"(001)": 1.02, "(100)": 1.38, "(010)": 0.827, "(110)": 1.36, "(101)": 1.3, "(011)": 1.02, "(111)": 1.3, "mean over all planes": 1.15}, "area_of_both_spins_per_A2": 47.0, "mean_speed_1e5_m_s": 5.4, "states_per_eV_and_atom": 0.856}, "RPBE": {"rho_lambda_1e-16_ohm_m2": {"along a": 4.86, "along b": 9.9, "along c": 7.18, "mean": 6.73}, "ballistic_conductance_1e15_S_m2": {"(001)": 0.997, "(100)": 1.34, "(010)": 0.785, "(110)": 1.32, "(101)": 1.27, "(011)": 0.99, "(111)": 1.26, "mean over all planes": 1.11}, "area_of_both_spins_per_A2": 45.4, "mean_speed_1e5_m_s": 5.09, "states_per_eV_and_atom": 0.933}, "r²SCAN with spin–orbit coupling": {"rho_lambda_1e-16_ohm_m2": {"along a": 4.68, "along b": 10.3, "along c": 7.09, "mean": 6.64}, "ballistic_conductance_1e15_S_m2": {"(001)": 1.01, "(100)": 1.38, "(010)": 0.768, "(110)": 1.36, "(101)": 1.3, "(011)": 0.997, "(111)": 1.29, "mean over all planes": 1.13}, "area_of_both_spins_per_A2": 46.1, "mean_speed_1e5_m_s": 5.71, "states_per_eV_and_atom": 0.8}, "LAK": {"rho_lambda_1e-16_ohm_m2": {"along a": 4.62, "along b": 10.4, "along c": 6.66, "mean": 6.49}, "ballistic_conductance_1e15_S_m2": {"(001)": 1.06, "(100)": 1.4, "(010)": 0.766, "(110)": 1.38, "(101)": 1.33, "(011)": 1.04, "(111)": 1.32, "mean over all planes": 1.16}, "area_of_both_spins_per_A2": 47.1, "mean_speed_1e5_m_s": 5.98, "states_per_eV_and_atom": 0.77}, "TASK": {"rho_lambda_1e-16_ohm_m2": {"along a": 4.62, "along b": 9.96, "along c": 6.73, "mean": 6.45}, "ballistic_conductance_1e15_S_m2": {"(001)": 1.06, "(100)": 1.4, "(010)": 0.793, "(110)": 1.39, "(101)": 1.33, "(011)": 1.04, "(111)": 1.32, "mean over all planes": 1.16}, "area_of_both_spins_per_A2": 47.4, "mean_speed_1e5_m_s": 6.12, "states_per_eV_and_atom": 0.759}, "HSE06": {"rho_lambda_1e-16_ohm_m2": {"along a": 4.65, "along b": 11.7, "along c": 6.59, "mean": 6.63}, "ballistic_conductance_1e15_S_m2": {"(001)": 1.06, "(100)": 1.39, "(010)": 0.696, "(110)": 1.37, "(101)": 1.31, "(011)": 1.03, "(111)": 1.3, "mean over all planes": 1.13}, "area_of_both_spins_per_A2": 46.1, "mean_speed_1e5_m_s": 7.52, "states_per_eV_and_atom": 0.574}}, "mean_rho_lambda": {"range_across_methods_as_percent_of_their_mean": 4.3, "over_copper's_in_the_same_functional": {"r²SCAN": 0.991, "PBEsol": 0.998, "RPBE": 0.972, "r²SCAN with spin–orbit coupling": 1.01, "LAK": 0.984, "TASK": 0.981, "HSE06": 1.01}}, "sheets_in_r²SCAN_at_0_K_with_at_least_1_percent_of_the_area": [{"copies": 1, "form": "open", "percent_of_the_area": 44.0, "mean_speed_1e5_m_s": 5.4}, {"copies": 1, "form": "open", "percent_of_the_area": 22.0, "mean_speed_1e5_m_s": 6.78}, {"copies": 1, "form": "open", "percent_of_the_area": 12.0, "mean_speed_1e5_m_s": 7.1}, {"copies": 1, "form": "closed, around holes", "percent_of_the_area": 9.5, "mean_speed_1e5_m_s": 4.98}, {"copies": 2, "form": "closed, around holes", "percent_of_the_area": 5.3, "mean_speed_1e5_m_s": 6.6}, {"copies": 2, "form": "closed, around electrons", "percent_of_the_area": 4.8, "mean_speed_1e5_m_s": 2.84}, {"copies": 2, "form": "closed, around holes", "percent_of_the_area": 2.0, "mean_speed_1e5_m_s": 3.03}], "percent_of_the_projected_states_within_0.1_eV_of_the_Fermi_level_in_r²SCAN": {"Li s": 1, "Rh s": 5, "Rh p": 2, "Rh d": 92}, "notes_on_the_results": {"doubts": ["In HSE06 the program warned of a possible lower state, with a gap or unpaired spins, though true metals can get that warning too. A search of the primitive cell found none."]}, "run_times": ["relaxation of the crystal, with no result as it ran out of memory, 3 runs: 331 to 917 s each on 32 vCPUs (AMD EPYC, Intel Xeon).", "r²SCAN relaxation of the crystal, with a search for lower electronic states, in the DFT code (4 atoms): 99 s on one H100.", "PBEsol relaxation of the crystal, with a search for lower electronic states, in the DFT code (4 atoms): 58 s on one H100.", "RPBE relaxation of the crystal, with a search for lower electronic states, in the DFT code (4 atoms): 67 s on one H100.", "r²SCAN Fermi surface, in the DFT code (4 atoms): 102 s on 16 vCPUs (Intel Xeon 6975P-C).", "PBEsol Fermi surface, in the DFT code (4 atoms): 62 s on 16 vCPUs (Intel Xeon).", "RPBE Fermi surface, in the DFT code (4 atoms): 45 s on 16 vCPUs (Intel Xeon Platinum 8488C).", "r²SCAN with spin–orbit coupling Fermi surface, in the DFT code (4 atoms): 170 s on 16 vCPUs (Intel Xeon 6975P-C).", "LAK Fermi surface, in the DFT code (4 atoms): 85 s on 16 vCPUs (Intel Xeon 6975P-C).", "TASK Fermi surface, in the DFT code (4 atoms): 95 s on 16 vCPUs (Intel Xeon Platinum 8488C).", "HSE06 Fermi surface, in the DFT code (4 atoms): 328 s on 16 vCPUs (AMD EPYC 9755).", "HSE06 Fermi surface after a search for lower electronic states, in the DFT code (4 atoms): 642 s on 16 vCPUs (Intel Xeon 6975P-C)."]}